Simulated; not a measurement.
{"formula": "FrAgAu2S2", "space_group": "C2/m", "property": "relaxed structure and formation energy", "method": {"name": "r²SCAN+rVV10", "program": "dft", "known_error": "On compounds with a large volume per atom in our tests, it missed measured formation enthalpies by 0.06 eV per atom and volumes by 1.7% on average."}, "notes": ["A learned potential took the relaxation's first steps, and DFT finished it. No distortion of lower symmetry was looked for, except any that an order of spins or orbitals brings, so the crystal may be unstable against one.", "The values with spin–orbit coupling rest on a further run, with no atom moved. All the others leave it out.", "The hull is built from a list of measured and predicted phases of these elements, in the same method. Most of those were relaxed by a learned potential and then loosely by DFT, which in a few left the potential's cell as it was.", "Our list of phases has no other structure of this formula, so none was compared.", "Nearly all the compounds of Fr from which the hull is built are copies of like elements' compounds, so a missing competing phase is likelier than usual.", "Francium has no stable isotope, so this crystal is radioactive.", "r²SCAN+rVV10 puts Cu's and Ag's filled d levels too high, so such a compound's gap is typically 0.6 to 1.1 eV too narrow, and can close.", "With spin–orbit coupling a gap in r²SCAN+rVV10 is usually too narrow, so it needn't be nearer the real one than the gap without."], "values": {"formation_energy_eV_per_atom": -0.506, "energy_above_hull_meV_per_atom": 0, "band_gap_eV": 1.79, "gap_is_direct": false, "least_direct_gap_eV": 1.92, "density_g_per_cm3": 7.62, "volume_Å3_per_atom": 28.66, "magnetic_order": "none", "formation_energy_with_spin_orbit_eV_per_atom": -0.496, "band_gap_with_spin_orbit_eV": 1.68, "least_direct_gap_with_spin_orbit_eV": 1.81, "dimensions_of_bonding": 3, "is_polar": false, "nearest_neighbours_Å": {"Au–S": 2.33, "Ag–S": 2.4, "Fr–S": 3.62}, "neighbours": {"Fr": "6 S (2 at 3.62 and 4 at 3.78 Å)", "Ag": "2 S at 2.40 Å (180° apart) and 4 Au at 3.02 Å", "Au": "2 S at 2.33 Å (180° apart) and 2 Ag at 3.02 Å", "S": "2 Au at 2.33 Å, 1 Ag at 2.40 Å and 3 Fr (1 at 3.62 and 2 at 3.78 Å)"}, "shortest_distances_of_other_pairs_Å": {"Au–Au": 3.21, "Fr–Au": 3.88}, "lowest_mixture_of_other_formulas": [{"formula": "FrAu3S2", "space_group": "P-3m1", "share_of_atoms": 0.5, "formation_energy_eV_per_atom": -0.5, "structure_is_by_analogy": true}, {"formula": "FrAg2AuS2", "space_group": "C2/m", "share_of_atoms": 0.5, "formation_energy_eV_per_atom": -0.493, "structure_is_by_analogy": true}], "energy_above_that_mixture_meV_per_atom": -9}, "structure": {"cell": {"a": 10.248, "b": 6.426, "c": 5.236, "beta": 94.09}, "sites": [["Fr", "2a", 0, 0, 0], ["Ag", "2d", 0, 0.5, 0.5], ["Au", "4f", 0.25, 0.25, 0.5], ["S", "4i", 0.3297, 0, 0.7921]], "relaxed_in": "r²SCAN+rVV10", "before_relaxation": {"source": "a guess, made by putting other elements into another crystal's structure, with its cell estimated from like compounds, by learned potentials and a fit to DFT's volumes", "space_group": "C2/m", "cell": {"a": 10.196, "b": 6.471, "c": 5.662, "beta": 93.57}, "sites": [["Fr", "2a", 0, 0, 0], ["Ag", "2d", 0, 0.5, 0.5], ["Au", "4f", 0.25, 0.25, 0.5], ["S", "4i", 0.3263, 0, 0.7748]]}}, "notes_on_the_results": {"notes": ["The formation energy is relative to bcc Fr (a calculated form, as the solid has never been made), fcc Ag, fcc Au and orthorhombic S₈.", "The relaxed crystal is itself among the listed phases, one built by analogy with a form of CsAgAu₂S₂.", "No moments survive from a start with parallel spins.", "The band gap is indirect, from the zone-boundary point k = (0, 0, 0.5) to the zone-boundary point k = (1, 0, 0). The least direct gap lies at the zone-boundary point k = (0, 0, 0.5). Here k is in the reciprocal axes of the conventional cell."]}, "run_times": {"relaxation_and_ground_state": ["The learned potential PET-MAD, first guess at the structure, which DFT may not use (6 atoms): 13 s on 4 vCPUs (AMD EPYC).", "r²SCAN+rVV10 single point, 3 runs (6 atoms): from 21 s (32 k-points) to 61 s (50 k-points, spin-polarised) on 4 vCPUs (Intel Xeon), summing to 2.1 min.", "r²SCAN+rVV10 relaxation (6 atoms, 50 k-points, 8 steps): 2.8 min on 4 vCPUs (Intel Xeon).", "r²SCAN+rVV10 single point with band energies, 2 runs (6 atoms, 50 k-points): 13 s (bands at 20 k-points) and 44 s (bands at 102 k-points) on 4 vCPUs.", "r²SCAN+rVV10+SOC single point with band energies (6 atoms, 32 k-points, bands at 10 k-points): 65 s on 4 vCPUs (Intel Xeon).", "r²SCAN+rVV10+SOC single point with band energies (6 atoms, 32 k-points, with a search for the band edges over many further k-points): 92 s on 16 vCPUs (Intel Xeon).", "Together these used 53 vCPU-minutes."]}}